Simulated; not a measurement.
{"title": "Ge dissolved in Ti₂AlC", "series": ["Ge in conducting carbides, between the sites", "Ge in conducting carbides, on a metal's site", "Ge in conducting carbides, on a non-metal's site", "Guests in Ti₂AlC, between the sites", "Guests in Ti₂AlC, on the Al site", "Guests in Ti₂AlC, on the C site", "Guests in Ti₂AlC, on the Ti site"], "method": "Plane-wave PAW DFT in our DFT code, in a neutral periodic cell of the ideal crystal, of fixed size, at 0 K, with no zero-point energy or spin–orbit coupling. The learned potential PET-OMat-S 1.0 proposed starting structures, and gives none of the values. r²SCAN relaxed them with quicker settings: a 2×2×2 k-mesh, a smearing of 0.2 eV, coarser grids, larger cores for a host's late metals, and plane waves that fade out around 390 eV. r²SCAN's energies are single points at those structures, on a 6×6×5 mesh (interpolated from a coarser one) with that cutoff at 390 eV and a search for lower electronic and magnetic states, and are extrapolated from a smearing of 0.1 eV to none. PBEsol, RPBE and optB86b-vdW gave single points on the coarse mesh, with spin only where r²SCAN has moments and with those structures stretched to each one's own lattice, and take r²SCAN's correction for the mesh.", "definitions": "A solution energy is that of putting one guest atom in the crystal, and is positive where that costs energy. The guest comes from diamond-cubic Ge. A removed host atom joins its own pure element (hexagonal close-packed Ti; face-centred cubic Al; diamond), so energies for different sites aren't for one equilibrium. A relaxation volume is by how much the defect would swell the crystal at a fixed shape (which the bulk modulus also assumes), from the cell's pressure. The strain energy is roughly what that swelling would take off the solution energy, and hasn't been taken off.", "known_errors": "These solution energies haven't been checked against measurements. In tests, a final mesh 1.6 times as dense moved 9 solution energies by 0.03 eV on average (0.9% of their size, and 0.06 eV at most). Cells of twice the size moved 15 solution energies by 0.05 eV on average (1.4% of their size, and 0.19 eV at most). VASP in our DFT code's place moved 9 solution energies by 0.01 eV on average (0.3% of their size, and 0.03 eV at most).", "host": {"name": "Ti₂AlC", "structure": "layered MAX phase", "space_group": "P6_3/mmc (194)", "r²SCAN lattice constants, Å": [3.055, 3.055, 13.717], "r²SCAN bulk modulus, GPa": 147, "supercell": "128 sites, at least 12.22 Å from their images", "formation energy, eV per atom": {"r²SCAN": -0.83, "PBEsol": -0.77, "RPBE": -0.74, "optB86b-vdW": -0.77}, "r²SCAN mean Bader charges, e": {"Ti": 1.45, "Al": -0.82, "C": -2.07}}, "sites": {"on the Ti site": {"solution energy, eV": {"against pure Ti": {"r²SCAN": 3.96, "PBEsol": 3.54, "RPBE": 3.67, "optB86b-vdW": 3.63}}, "agreement": "r²SCAN, PBEsol, RPBE and optB86b-vdW put it from 3.54 to 3.96 eV, a spread of 11% of r²SCAN's value.", "in r²SCAN": {"guest's nearest atoms' distances, Å": {"C": [2.17, 2.17, 2.17]}, "guest's Bader charge, e": 0.27, "guest's Bader volume, Å³": 16.5, "guest's moment, μB": 0.0, "relaxation volume, Å³": -2.0, "those distances in the perfect crystal, Å": {"C": [2.1, 2.1, 2.1]}, "guest's distance from the site, Å": 0.06, "largest move of a host atom, Å": 0.08, "strain energy of the fixed cell, eV": 0.0, "atoms around the guest (x y z from it, Å)": "C 1.54 -0.89 1.24; C -1.54 -0.89 1.24; C 0.00 1.79 1.24; Al 1.59 0.92 -2.26; Al -1.59 0.92 -2.26; Al 0.00 -1.84 -2.26; Ti 1.51 0.87 2.36; Ti -1.51 0.87 2.36; Ti 0.00 -1.75 2.36; Ti 1.52 -2.63 0.06; Ti -1.52 -2.63 0.06; Ti 3.04 0.00 0.06; Ti -3.04 0.00 0.06; Ti -1.52 2.64 0.06; Ti 1.52 2.64 0.06"}}, "on the Al site": {"solution energy, eV": {"against pure Al": {"r²SCAN": -0.48, "PBEsol": -0.69, "RPBE": -0.47, "optB86b-vdW": -0.62}}, "agreement": "r²SCAN, PBEsol, RPBE and optB86b-vdW put it from -0.69 to -0.47 eV, a spread of 46% of r²SCAN's value.", "in r²SCAN": {"guest's nearest atoms' distances, Å": {"Ti": [2.86, 2.86, 2.86, 2.86, 2.86, 2.86], "Al": [3.11, 3.11, 3.11, 3.12, 3.12, 3.12]}, "guest's Bader charge, e": -1.38, "guest's Bader volume, Å³": 25.7, "guest's moment, μB": 0.0, "relaxation volume, Å³": -2.4, "those distances in the perfect crystal, Å": {"Ti": [2.89, 2.89, 2.89, 2.89, 2.89, 2.89], "Al": [3.05, 3.05, 3.05, 3.05, 3.05, 3.05]}, "guest's distance from the site, Å": 0.0, "largest move of a host atom, Å": 0.07, "strain energy of the fixed cell, eV": 0.0, "atoms around the guest (x y z from it, Å)": "Ti 1.53 -0.88 2.25; Ti -1.53 -0.88 2.25; Ti -1.53 -0.88 -2.25; Ti 1.53 -0.88 -2.25; Ti 0.00 1.77 2.25; Ti 0.00 1.77 -2.25; Al 1.58 2.68 0.00; Al -1.58 2.68 0.00; Al 1.54 -2.71 0.00; Al -1.54 -2.71 0.00; Al -3.12 0.02 0.00; Al 3.12 0.02 0.00"}}, "on the C site": {"solution energy, eV": {"against pure C": {"r²SCAN": 4.16, "PBEsol": 3.85, "RPBE": 3.94, "optB86b-vdW": 3.88}}, "agreement": "r²SCAN, PBEsol, RPBE and optB86b-vdW put it from 3.85 to 4.16 eV, a spread of 7% of r²SCAN's value.", "in r²SCAN": {"guest's nearest atoms' distances, Å": {"Ti": [2.34, 2.34, 2.34, 2.34, 2.34, 2.34]}, "guest's Bader charge, e": -1.46, "guest's Bader volume, Å³": 19.4, "guest's moment, μB": 0.0, "relaxation volume, Å³": 17.1, "those distances in the perfect crystal, Å": {"Ti": [2.1, 2.1, 2.1, 2.1, 2.1, 2.1]}, "guest's distance from the site, Å": 0.0, "largest move of a host atom, Å": 0.24, "strain energy of the fixed cell, eV": 0.08, "atoms around the guest (x y z from it, Å)": "Ti 0.00 1.98 1.25; Ti -1.71 -0.99 1.25; Ti 0.00 -1.98 -1.26; Ti 1.71 -0.99 1.25; Ti -1.71 0.99 -1.25; Ti 1.71 0.99 -1.26; C -3.09 0.00 0.00; C 3.09 0.00 0.00; C -1.54 -2.68 0.00; C -1.54 2.68 0.00; C 1.54 2.68 0.00; C 1.54 -2.68 0.00"}}, "added, as an interstitial": {"solution energy, eV": {"r²SCAN": 0.28, "PBEsol": 0.14, "RPBE": 0.36, "optB86b-vdW": 0.14}, "agreement": "r²SCAN, PBEsol, RPBE and optB86b-vdW put it from 0.14 to 0.36 eV, a spread of 79% of r²SCAN's value.", "in r²SCAN": {"form": "The guest lies off the sites, 1.76 Å from the nearest. Empty or shared sites: Al (1.8 Å from the guest), Al (1.8 Å from the guest), Al (1.8 Å from the guest). An atom of Al lies off the sites, 2.39 Å from the guest. An atom of Al lies off the sites, 2.4 Å from the guest. An atom of Al lies off the sites, 2.39 Å from the guest.", "guest's nearest atoms' distances, Å": {"Al": [2.39, 2.39, 2.4], "Ti": [2.83, 2.83, 2.84, 2.84, 2.84, 2.84]}, "guest's Bader charge, e": -2.36, "guest's Bader volume, Å³": 26.8, "guest's moment, μB": 0.0, "relaxation volume, Å³": 9.8, "atoms around the guest (x y z from it, Å)": "Al -2.26 0.78 0.00; Al 1.81 1.57 0.00; Al 0.49 -2.35 0.00; Ti -1.52 -0.89 -2.22; Ti -1.52 -0.89 2.22; Ti 1.54 -0.86 2.22; Ti 1.54 -0.87 -2.22; Ti -0.01 1.77 -2.22; Ti -0.01 1.77 2.22; C 0.00 0.01 3.40; C 0.00 0.01 -3.40", "strain energy of the fixed cell, eV": 0.02}}}, "run_times": ["r²SCAN relaxation of the perfect supercell, in our DFT code (128 atoms): 74 s on 16 vCPUs (AMD EPYC).", "r²SCAN single points at the full cutoff, on the fine mesh with a search for lower electronic states, and on the coarse mesh, in our DFT code (128 atoms): 352 s on 32 vCPUs (AMD EPYC).", "single points in PBEsol, RPBE, optB86b-vdW, in our DFT code (128 atoms): 175 s on 8 vCPUs (AMD EPYC).", "relaxations of a reference crystal or molecule in each functional, in our DFT code, 10 runs (1 to 8 atoms): 4 to 49 s each on 8 vCPUs (AMD EPYC, Intel Xeon).", "a search for single sites' forms with the learned potential PET-OMat-S 1.0, which only proposes structures, 3 runs (128 atoms): 76 to 136 s each on 4 vCPUs (AMD EPYC).", "r²SCAN relaxations of one site, in our DFT code, 3 runs (128 atoms): 97 to 115 s each on 8 vCPUs (AMD EPYC 9755, Intel Xeon 6975P-C).", "r²SCAN single points at the full cutoff, on the fine mesh with a search for lower electronic states, and on the coarse mesh, in our DFT code, 8 runs (128 to 129 atoms): 31 to 45 s each on one H100.", "single points in PBEsol, RPBE, optB86b-vdW, in our DFT code, 4 runs (128 to 129 atoms): 10 to 32 s each on one H100.", "a search for forms and paths with the learned potential PET-OMat-S 1.0, which only proposes structures (129 atoms): 1,393 s on 8 vCPUs (AMD EPYC).", "a stretch of the search for the lowest path, which is many r²SCAN relaxations and elastic bands, in our DFT code (129 atoms): 621 s on one H100."]}